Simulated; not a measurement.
{"property": "energy of a planar fault", "host": "HfC", "host_structure": "rock-salt", "fault": "coherent twin boundary through the cations on (1 1 1)", "series": ["The coherent twin boundary through the cations on (1 1 1) in rock-salt crystals", "Planar faults in rock-salt HfC"], "definition": "The energy is the excess over the perfect crystal, for each unit of the fault's area. The crystal is mirrored across the boundary.", "method": "r²SCAN, with plane waves and PAW, in a periodic cell of 28 atoms with no vacuum, and two boundaries in its 38 Å. The learned potential PET-MAD relaxed 4 shaken starts, and 4 in cells doubled in the plane. r²SCAN relaxed the ideal structure, the potential's lowest and a shake of the best, with the atoms and the cell's third vector free. No atom was added or removed. The plane waves faded out smoothly about a cutoff of 390 eV, with Gaussian smearing of 0.2 eV, and energies are taken to zero width. It was relaxed on 13×13×1 k-points, and its energy is on 25×25×2. The DFT code's search for lower electronic states ran on each final structure, and included magnetic ones. PBEsol, RPBE and LDA repeated it as single points on r²SCAN's structures, at 390, 390 and 390 eV. The structures were scaled by 0.993 for PBEsol, 1.008 for RPBE and 0.986 for LDA, which brings the pure host to that functional's own volume. There is no spin–orbit coupling, and no vibration or temperature. Neighbours are listed out to 2.83 Å, or to 1.22 times the nearest one's distance if that is more.", "known_errors": "Boundaries of this sort haven't been checked against measurements. Cells half as long again moved 14 faults' energies by 1.2 mJ/m² (0.5%) on average, and at most by 9 (2.5%). A search with about three times the starts changed none of 19 boundaries drawn at random. A metal's expansion is an estimate, corrected by the finer mesh's stress and a guessed stiffness, and can differ by 0.05 Å from its relaxed structure's.", "fault_energy_mJ_per_m2": {"r2SCAN": 917, "PBEsol": 820, "RPBE": 811, "LDA": 831}, "agreement": "The methods agree on the sign. They span 106, or 13% of their mean size.", "at_the_fault_r2SCAN": {"energy_for_each_cell_of_the_plane_meV": 533.5, "area_of_that_cell_ang2": 9.33, "on_the_coarser_mesh_mJ_per_m2": 928, "expansion_along_the_normal_ang": 0.01, "nearest_inequivalent_atoms": [{"element": "Hf", "height_ang": -5.36, "neighbours_ang": "3 C at 2.312, 3 C at 2.326", "bader_charge_e": 2.06}, {"element": "C", "height_ang": -4.04, "neighbours_ang": "3 Hf at 2.312, 3 Hf at 2.327", "bader_charge_e": -2.06}, {"element": "Hf", "height_ang": -2.69, "neighbours_ang": "3 C at 2.303, 3 C at 2.327", "bader_charge_e": 2.06}, {"element": "C", "height_ang": -1.38, "neighbours_ang": "3 Hf at 2.303, 3 Hf at 2.341, 1 C at 2.752", "bader_charge_e": -2.04}, {"element": "Hf", "height_ang": 0.0, "neighbours_ang": "6 C at 2.341", "bader_charge_e": 2.0}]}, "starts_on_the_coarser_mesh_r2SCAN": [{"start": "the ideal structure", "atoms": 28, "energy_mJ_per_m2": 928, "sideways_move_from_the_ideal_ang": 0.0, "ended": "as the one given"}, {"start": "the potential's lowest", "atoms": 28, "energy_mJ_per_m2": 928, "sideways_move_from_the_ideal_ang": 0.0}, {"start": "a shake of the best", "atoms": 28, "energy_mJ_per_m2": 928, "sideways_move_from_the_ideal_ang": 0.0}], "perfect_crystal_r2SCAN": {"space_group": "Fm-3m (225)", "unstrained_cell_to_which_the_indices_refer": {"a_ang": 4.641, "b_ang": 4.641, "c_ang": 4.641, "alpha": 90.0, "beta": 90.0, "gamma": 90.0}, "bulk_modulus_at_fixed_shape_and_sites_GPa": 245, "atoms": [{"element": "C", "neighbours_ang": "6 Hf at 2.320", "bader_charge_e": -2.07}, {"element": "Hf", "neighbours_ang": "6 C at 2.320", "bader_charge_e": 2.06}]}, "structure_r2SCAN": {"space_group": "P6_3/mmc (194)", "cell_ang": [[3.282, 0.0, 0.0], [1.641, 2.842, 0.0], [0.0, 0.0, 37.541]], "atoms_ang": ["C 0.000 0.000 -0.002", "Hf 1.641 0.947 1.341", "C 3.282 1.895 2.673", "Hf 0.000 0.000 4.022", "C 1.641 0.947 5.347", "Hf 3.282 1.895 6.698", "C 0.000 0.000 8.008", "Hf 1.641 0.947 9.384", "C 0.000 0.000 10.760", "Hf 3.282 1.895 12.069", "C 1.641 0.947 13.420", "Hf 0.000 0.000 14.745", "C 3.282 1.895 16.095", "Hf 1.641 0.947 17.427", "C 0.000 0.000 18.769", "Hf 3.282 1.895 20.111", "C 1.641 0.947 21.443", "Hf 0.000 0.000 22.793", "C 3.282 1.895 24.118", "Hf 1.641 0.947 25.469", "C 0.000 0.000 26.779", "Hf 3.282 1.895 28.154", "C 0.000 0.000 29.530", "Hf 1.641 0.947 30.840", "C 3.282 1.895 32.191", "Hf 0.000 0.000 33.516", "C 1.641 0.947 34.865", "Hf 3.282 1.895 36.198"]}, "run_times": ["r²SCAN relaxation of the perfect crystal, in the DFT code (2 atoms): 18 s on 8 vCPUs (AMD EPYC).", "a search of a boundary's structures on the learned potential PET-MAD (28 atoms): 42 s on 16 vCPUs (AMD EPYC).", "r²SCAN relaxation of a fault, with single points of it and of the perfect crystal, in the DFT code (28 atoms): 687 s on 16 vCPUs (AMD EPYC).", "PBEsol search for the perfect crystal's volume, in the DFT code (2 atoms): 9 s on 8 vCPUs (AMD EPYC 9755).", "PBEsol single points on r²SCAN's structures, in the DFT code (28 atoms): 307 s on 16 vCPUs (Intel Xeon 6975P-C).", "RPBE search for the perfect crystal's volume, in the DFT code (2 atoms): 9 s on 8 vCPUs (AMD EPYC 9755).", "RPBE single points on r²SCAN's structures, in the DFT code (28 atoms): 410 s on 16 vCPUs (Intel Xeon).", "LDA search for the perfect crystal's volume, in the DFT code (2 atoms): 8 s on 8 vCPUs (AMD EPYC 9755).", "LDA single points on r²SCAN's structures, in the DFT code (28 atoms): 321 s on 16 vCPUs (Intel Xeon 6975P-C)."]}